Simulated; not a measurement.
{"formula": "Rb2NaCmBr6", "space_group": "Fm-3m", "property": "Bader charges", "method": {"name": "r²SCAN+rVV10, with Bader's analysis of the density", "program": "our DFT code", "known_error": "In our tests on over 100 crystals, our DFT code's and VASP's mean charges of an element differed by 0.01 e in the median, and by about 0.3 e at most, in perchlorates, where our DFT code's match a calculation with all the electrons."}, "notes": ["A Bader charge is not an oxidation state: in a salt it's usually smaller, and in an alloy it also counts how the atoms share the space.", "Our own script averages the atoms' charges, and gives any maximum of the density on a bond between two like atoms of a non-metal or metalloid to those atoms.", "The values leave out spin–orbit coupling.", "The remaining notes are on the crystal's structure and ground state.", "Nearly all the compounds of Cm from which the hull is built are copies of like elements' compounds, so a missing competing phase is likelier than usual.", "The gap of a halide in r²SCAN+rVV10 is typically 25 to 35% too narrow, by our tests.", "With spin–orbit coupling a gap in r²SCAN+rVV10 is usually too narrow, so it needn't be nearer the real one than the gap without.", "r²SCAN+rVV10 can choose the wrong magnetic order, or give one to a crystal that really has none."], "caution": "The crystal's structure or ground state is in some doubt; see the notes after the results.", "structure": {"cell": {"a": 11.252}, "sites": [["Rb", "8c", 0.25, 0.25, 0.25], ["Na", "4a", 0, 0, 0], ["Cm", "4b", 0.5, 0.5, 0.5], ["Br", "24e", 0.2497, 0, 0]], "relaxed_in": "r²SCAN+rVV10", "starting_structure": "a guess, made by putting other elements into another crystal's structure, with its cell estimated from like compounds, by learned potentials and a fit to DFT's volumes"}, "values": {"mean_charges_e": {"Rb": 0.9, "Na": 0.86, "Cm": 1.92, "Br": -0.76}, "mean_basin_volumes_Å3": {"Rb": 33.6, "Na": 8.6, "Cm": 19.4, "Br": 43.2}}, "ground_state": {"method": "r²SCAN+rVV10", "program": "our DFT code", "energy_above_hull_meV_per_atom": 52, "magnetic_order": "ferromagnetic", "kind_of_order_is_decided_in_this_method": false}, "notes_on_the_results": {"notes": ["The remaining notes are on the crystal's structure and ground state.", "The magnetic order is undecided, since the lowest states are too close to rank with confidence. The spins lie 8.0 Å or more apart and hardly couple, so they would be paramagnetic at all but the lowest temperatures.", "The gap depends on the order: in r²SCAN+rVV10 and on the same k-points, another state, with opposed spins and no net moment, has a gap that is 0.07 eV wider."]}, "run_times": {"this_property": ["Our DFT code, r²SCAN+rVV10 single point with Bader charges (10 atoms, 128 k-points, spin-polarised): 25 s on 4 vCPUs (AMD EPYC)."]}}